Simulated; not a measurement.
{"material": "amorphous Ge₃₀Si₁₅Se₄₉.₅S₅.₅", "family": "chalcogenide glasses", "design": {"Ge": 30, "As": 0, "Sb": 0, "Si": 15, "Ga": 0, "chalcogens": {"Se": 90, "S": 10}}, "nominal_atomic_percent": {"Ge": 30, "Si": 15, "Se": 49.5, "S": 5.5}, "method": "One small cell of this glass, which a learned potential quenched from the melt. r²SCAN-D3 in the DFT code relaxed the atoms without spin, in a cell whose volume the potential had set, and HSE06 was run on the result. A gap lies between a cell's highest filled and lowest empty levels at Γ. The gap without tail states leaves about four orbitals per hundred atoms out of each band. The formation energy is from the elements' crystals, with no correction. The quench is many orders of magnitude faster than any real melt's, and the glass has no hydrogen or pores, so a deposited film may be denser or lighter. This composition may crystallise or unmix when it is really melted. In tests r²SCAN-D3 lowered the potential's resting cells by 20 to 75 meV/atom, so the potential's structures are approximate.", "check_against_measurements": "None of these values has been checked against measurements.", "atoms_in_the_cell": {"Ge": 24, "S": 4, "Se": 40, "Si": 12}, "shows_crystalline_order": false, "formation_energy_ev_per_atom": -0.25, "r2scan_gap_ev": 1.403, "r2scan_gap_without_tail_states_ev": 2.064, "hse06_gap_ev": 1.771, "hse06_gap_without_tail_states_ev": 2.482, "relaxation": {"converged": true, "steps": 27, "energy_change_ev": -2.714, "largest_force_left_ev_per_angstrom": 0.037}, "structure_from_the_learned_potential": {"cubic_cell_side_angstrom": 13.166, "positions_angstrom": {"Ge": [[11.253, 7.706, 0.675], [10.38, 11.935, 12.894], [0.707, 0.72, 8.017], [1.083, 8.186, 2.795], [11.223, 9.009, 10.065], [2.694, 4.322, 6.432], [11.561, 12.858, 8.585], [12.544, 12.873, 4.741], [1.487, 4.596, 10.524], [3.294, 10.539, 8.963], [0.042, 10.105, 7.047], [2.812, 13.1, 9.111], [9.324, 0.244, 5.204], [7.688, 6.996, 9.211], [6.965, 4.455, 5.397], [3.511, 7.109, 8.663], [6.128, 1.387, 5.66], [0.594, 2.999, 7.017], [6.131, 6.323, 1.276], [5.231, 2.451, 9.766], [8.647, 11.317, 11.191], [4.983, 11.909, 12.552], [9.04, 5.395, 2.644], [11.998, 2.199, 5.439]], "S": [[8.108, 7.677, 2.059], [8.69, 9.577, 4.978], [1.476, 4.581, 3.361], [7.212, 11.867, 2.934]], "Se": [[1.868, 1.475, 1.471], [3.627, 4.292, 0.251], [5.487, 7.024, 10.714], [7.534, 0.203, 10.495], [9.346, 0.729, 0.653], [4.988, 9.853, 5.209], [6.965, 9.971, 12.467], [6.759, 4.397, 2.833], [4.268, 0.278, 4.5], [12.76, 12.291, 13.043], [3.449, 4.518, 8.893], [9.229, 6.486, 11.131], [1.395, 12.484, 6.137], [1.643, 6.665, 6.504], [11.093, 11.574, 6.364], [12.976, 10.89, 9.415], [4.466, 1.145, 7.811], [10.376, 10.1, 1.441], [5.769, 1.322, 1.206], [7.361, 12.385, 6.528], [9.998, 1.994, 6.78], [11.887, 7.081, 3.142], [7.555, 4.526, 8.695], [11.561, 7.861, 7.767], [0.434, 8.641, 0.324], [1.338, 7.155, 10.193], [5.255, 6.157, 6.145], [12.96, 4.57, 0.423], [8.972, 6.092, 5.164], [4.371, 7.309, 2.693], [3.409, 10.079, 11.48], [3.511, 1.191, 11.297], [11.18, 3.31, 3.419], [10.31, 2.794, 10.713], [12.67, 4.404, 8.736], [9.184, 10.14, 9.219], [0.494, 10.609, 3.262], [3.947, 11.283, 1.52], [5.753, 10.335, 8.851], [7.297, 3.471, 12.323]], "Si": [[5.483, 9.293, 10.834], [0.204, 6.575, 8.265], [12.631, 4.924, 2.671], [7.001, 10.865, 4.81], [5.268, 12.733, 2.62], [5.57, 7.738, 4.548], [12.628, 10.525, 1.254], [3.752, 1.998, 0.339], [7.843, 7.826, 4.172], [8.674, 1.672, 11.849], [8.628, 4.352, 10.681], [1.709, 3.742, 1.382]]}}, "structure_relaxed_by_dft": {"cubic_cell_side_angstrom": 13.166, "positions_angstrom": {"Ge": [[11.568, 7.479, 0.63], [11.286, 11.586, 12.374], [0.64, 0.877, 8.155], [1.201, 7.686, 3.09], [11.266, 8.915, 9.887], [2.733, 4.397, 6.369], [11.466, 12.985, 8.696], [12.617, 12.824, 4.734], [1.39, 4.848, 10.375], [3.014, 11.008, 9.059], [1.1, 10.286, 7.431], [2.805, 0.351, 9.305], [9.512, 0.28, 5.322], [7.945, 7.269, 9.123], [6.785, 4.729, 5.564], [3.491, 7.233, 8.435], [5.999, 1.379, 5.913], [0.642, 3.092, 6.983], [6.029, 6.113, 1.328], [5.994, 2.113, 10.299], [8.549, 11.056, 11.497], [4.493, 11.955, 12.445], [8.915, 5.172, 2.716], [12.016, 2.103, 5.572]], "S": [[8.043, 7.509, 1.863], [8.638, 9.778, 4.597], [1.239, 4.444, 3.458], [7.099, 12.197, 2.77]], "Se": [[1.809, 1.455, 1.705], [3.363, 4.283, 0.305], [5.512, 7.174, 10.367], [7.971, 0.191, 10.395], [10.151, 0.352, 0.439], [4.911, 10.169, 5.011], [6.363, 10.086, 12.458], [6.541, 4.27, 3.064], [4.205, 0.682, 4.352], [0.471, 11.902, 0.079], [3.404, 4.736, 8.798], [9.275, 6.353, 11.041], [1.442, 12.625, 6.332], [1.437, 6.608, 6.239], [11.094, 11.819, 6.447], [12.876, 10.929, 9.407], [4.681, 1.479, 8.167], [10.915, 9.928, 1.243], [5.514, 1.255, 0.729], [7.373, 12.434, 6.445], [10.04, 2.08, 6.943], [11.741, 6.912, 3.166], [7.344, 3.784, 9.055], [11.332, 7.87, 7.6], [0.878, 8.175, 0.528], [1.055, 7.375, 9.925], [5.312, 6.693, 6.244], [12.701, 4.358, 0.527], [8.837, 6.245, 5.072], [4.347, 7.483, 2.541], [3.011, 9.948, 11.284], [2.29, 1.498, 11.368], [10.957, 3.23, 3.625], [10.642, 2.76, 10.678], [12.631, 4.469, 8.65], [8.808, 9.752, 9.325], [0.769, 10.087, 3.53], [3.697, 11.414, 1.575], [5.397, 10.574, 8.727], [7.919, 3.26, 12.693]], "Si": [[5.178, 9.382, 10.634], [0.003, 6.648, 8.008], [12.384, 4.745, 2.777], [6.948, 11.106, 4.613], [5.087, 12.919, 2.491], [5.479, 8.023, 4.419], [0.052, 10.175, 1.395], [3.406, 1.968, 0.169], [7.759, 7.952, 3.927], [9.206, 1.471, 11.919], [8.81, 4.162, 10.767], [1.503, 3.681, 1.486]]}}, "run_times": ["a learned potential's quench at 0.5 K/ps in LAMMPS, 4 melts to a run, 4 runs (400 atoms): 7,308 to 13,589 s each on 4 vCPUs (AMD EPYC).", "a learned potential's quench of 6 small cells in LAMMPS (79 atoms): 522 s on 4 vCPUs (AMD EPYC).", "r²SCAN-D3 relaxation, 6 runs (79 to 81 atoms): 134 to 366 s each on 16 vCPUs (AMD EPYC, Intel Xeon).", "r²SCAN-D3 single point, 6 runs (79 to 81 atoms): 14 to 17 s each on 16 vCPUs (AMD EPYC, Intel Xeon).", "HSE06 single point, 6 runs (79 to 81 atoms): 28 to 45 s each on 16 vCPUs (AMD EPYC, Intel Xeon)."]}